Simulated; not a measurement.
{"property": "structure and energy of a dislocation's core", "host": "GaP", "host_structure": "zinc-blende", "dislocation": "90° Shockley partial", "burgers_vector": "1/6⟨112⟩, 2.23 Å long", "line": "⟨110⟩", "glide_plane": "{111}", "form": "P core: glide set, unreconstructed; Ga core: another bonding, which relaxed from the start 'glide set, unreconstructed'", "series": "The 90° Shockley partial by host and by form, and the dislocations of GaP.", "cell": "A periodic cell of 288 atoms, 7.7 Å long along the line, has two straight dislocations of opposite sign, joined by a ribbon of intrinsic stacking fault. Each lies 18 Å from the nearest other, and the cell was strained to cancel its mean stress, except along the line. The two cores are chemically unlike, and can carry opposite charges, which shifts each one's electrostatic potential.", "method": "Plane-wave PAW DFT, at 0 K, with no vibrations or spin–orbit coupling. Every run has a cutoff of 330 eV (the middle of its fade, and below the program's default for many elements) and Gaussian smearing of 0.01 eV. r²SCAN relaxed the structures, at its own lattice. The values in HSE06 and a dielectric-dependent r²SCAN hybrid (10.7% exact exchange, which is 1/ε∞ in r²SCAN) are single points on those. Each supercell's energy follows the DFT code's search for lower electronic states, magnetic ones included. Forces are under 0.005 eV/Å on a 1×1×2 k-mesh that is shifted by a quarter step. The final energies and bands are on Γ-centred meshes, of 1×1×6 in r²SCAN, and 1×1×4 in HSE06 and the dielectric-dependent r²SCAN hybrid.", "search": "Classical potentials, fitted to other crystals of this sort or to this one, relaxed 708 starts from elasticity, some after heating. DFT relaxed 3 of their low or well-known forms. The learned potential PET-MAD then relaxed 320 random leaps from the lowest, and DFT relaxed 3 of its other forms. Only neutral, stoichiometric cells of this period were tried.", "definition": "Energies are for each Å of one dislocation, as the mean of the two. The excess is over the same atoms in the perfect crystal, and depends on this cell. The core's energy is that less the array's anisotropic elastic energy and the fault's, such that a lone dipole of width d along x has 2 E_core + 2 K ln(d/b) + γd. So it depends on the choice of b as the core's radius. The excess volume is the cell's over the crystal's for the same atoms, at the crystal's length along the line. Forms are compared by the core's energy, with r²SCAN's elastic and fault energies in every method.", "known_errors": "This kind of calculation missed its check against measurements. Only 4 of 11 HSE06 level depths were within a factor of 1.5 (median error 61%), and those of partials in CdTe, ZnSe and GaN, which charge each other in these cells, were 680–850% too deep. r²SCAN matched 9 of 11 imaged forms, no better than guessing, missing AlN's edge and GaN's mixed core. Two spacings in CdTe were 1% and 11% too wide. Energies and bond lengths are unchecked. For the lowest forms of 12 partials and Lomer dislocations, a cell with 1.8 times the atoms changed the core's energy by 0.005 eV/Å (2%) on average, and the array's HSE06 gap by 0.05 eV (5%). Split and metallic cores can change several times as much. In 19 random cases, twice as many leaps from another seed found a lower form twice, by up to 0.015 eV/Å (4%), and once missed the first search's, by 0.07 eV/Å (12%). In 58 tests of r²SCAN, PBEsol and RPBE on small cells, these settings gave forces within 0.5% of those at 600 eV with the default cores.", "excess_energy_eV_per_ang": {"r²SCAN": 0.709, "HSE06": 0.728, "dielectric-dependent r²SCAN hybrid": 0.739}, "in_r²SCAN": {"core_energy_eV_per_ang": 0.3, "elastic_energy_eV_per_ang": 0.38, "prefactor_K_eV_per_ang": 0.186, "fault_energy_mJ_per_m2": 47, "excess_volume_ang3_per_ang": 0.6, "crystal": {"lattice_ang": {"a": 5.452}, "stiffness_GPa": {"C11": 142, "C12": 61, "C44": 73}}}, "forms": {"energy_over_r²SCAN's_lowest_form_eV_per_ang": {"glide set, with the double-period reconstruction": {"r²SCAN": 0.0, "HSE06": 0.0, "dielectric-dependent r²SCAN hybrid": 0.0}, "glide set, with the single-period reconstruction": {"r²SCAN": 0.051, "HSE06": 0.054, "dielectric-dependent r²SCAN hybrid": 0.052}, "P core: glide set, unreconstructed; Ga core: another bonding, which relaxed from the start 'glide set, unreconstructed'": {"r²SCAN": 0.078, "HSE06": 0.097, "dielectric-dependent r²SCAN hybrid": 0.088}}, "agreement": "No method puts another form more than 0.005 eV/Å below r²SCAN's lowest."}, "Kohn_Sham_levels": {"about": "In eV above the perfect crystal's valence edge, as the potential at the atoms farthest from the cores places it, and at the mesh's k-points. Each lowest_empty_level includes any fall that r²SCAN finds on a mesh with 3×3 points across the line, which catches valleys away from Γ. They include the shifts from the array's strain and its fault. Where has_gap is false, bands overlap or are partly filled. bands has up to four filled and four empty ones that reach into the gap (in a magnetic cell each is one spin's), each as its lowest and highest level, its filling, and at its end nearest mid-gap its shares within 2.3 bonds of the P core and the Ga core (where an even spread gives 0.11).", "r²SCAN": {"crystal's_gap": 1.85, "highest_filled_level": 0.83, "lowest_empty_level": 1.02, "has_gap": true, "sum_of_the_moments'_sizes_muB": 0.46}, "HSE06": {"crystal's_gap": 2.23, "highest_filled_level": 0.92, "lowest_empty_level": 1.41, "has_gap": true, "sum_of_the_moments'_sizes_muB": 0.78, "bands": [[-0.07, 0.12, 1.0, 0.47, 0.02], [-0.07, 0.12, 1.0, 0.47, 0.02], [0.3, 0.92, 1.0, 0.92, 0.0], [0.3, 0.92, 1.0, 0.92, 0.0], [1.41, 1.56, 0.0, 0.0, 0.78], [1.41, 1.56, 0.0, 0.0, 0.78], [1.5, 1.7, 0.0, 0.82, 0.01], [1.5, 1.7, 0.0, 0.82, 0.01]]}, "dielectric-dependent r²SCAN hybrid": {"crystal's_gap": 2.35, "highest_filled_level": 0.86, "lowest_empty_level": 1.5, "has_gap": true, "sum_of_the_moments'_sizes_muB": 0.82}}, "structure_in_r²SCAN": {"about": "z is along the line, and y normal to {111}. The atoms nearest to a core are given as element, x, y and z in Å from its middle, and Löwdin charge in e (less the cell's mean). Atoms count as bonded within 1.2 times the crystal's bond, and like ones that share no unlike neighbour within 1.22 times their covalent radii's sum and 1.4 bonds (1.5 if both lack a neighbour). A core is named after the element of most of its oddly bonded atoms.", "cell_ang": [[18.87, -18.96, 0.06], [21.12, 18.96, 0.09], [0.0, 0.0, 7.71]], "P core": {"period_ang": 3.86, "in_7.71_ang_of_line": {"rings_of_3_4_5_or_7_atoms": {}, "atoms_without_their_four_usual_neighbours": {"P bonded to 3 Ga": 4}}, "shortest_and_longest_bonds_ang": {"Ga–P": [2.3, 2.45]}, "least_and_greatest_bond_angle_deg": [101, 118], "least_and_greatest_Voronoi_volume_percent_over_the_crystal's": [-5.3, 6.3], "electron's_potential_energy_around_it_over_the_far_atoms'_eV": 0.2, "atoms": ["P -1.02 -0.16 1.87 -0.12", "P -1.03 -0.16 5.72 -0.12", "P 1.39 -0.16 3.86 -0.11", "P 1.39 -0.16 0.00 -0.11", "Ga -2.03 0.68 7.65 0.10", "Ga -2.03 0.68 3.80 0.09", "Ga 2.38 0.68 5.78 0.10", "Ga 2.38 0.68 1.93 0.10", "Ga -1.41 -2.45 1.89 0.09", "Ga -1.41 -2.45 5.74 0.09", "Ga 1.73 -2.45 3.84 0.09", "Ga 1.73 -2.46 7.69 0.09", "P -0.42 -3.33 3.82 -0.10", "P -0.42 -3.33 7.67 -0.10", "P -1.62 3.06 7.67 -0.11", "P -1.62 3.06 3.81 -0.11", "P 1.96 3.05 5.76 -0.11", "P 1.96 3.05 1.90 -0.11", "Ga 0.73 3.75 3.83 0.13", "Ga 0.73 3.76 7.68 0.13", "P 2.81 -3.26 5.77 -0.10", "P 2.81 -3.26 1.91 -0.10", "P -4.34 -0.01 7.66 -0.10", "P -4.34 -0.01 3.81 -0.10"]}, "Ga core": {"period_ang": 7.71, "in_7.71_ang_of_line": {"rings_of_3_4_5_or_7_atoms": {"5": 1, "7": 5}, "atoms_without_their_four_usual_neighbours": {"Ga bonded to 1 Ga and 3 P": 2, "Ga bonded to 3 P": 2}}, "shortest_and_longest_bonds_ang": {"Ga–P": [2.29, 2.54], "Ga–Ga": [2.48, 2.48]}, "least_and_greatest_bond_angle_deg": [88, 134], "least_and_greatest_Voronoi_volume_percent_over_the_crystal's": [-5.9, 12.4], "atoms": ["Ga 0.96 0.32 6.23 -0.02", "Ga -1.27 0.33 7.31 -0.01", "Ga 1.49 0.31 2.11 0.22", "Ga -1.81 0.32 3.71 0.22", "P 1.87 -0.65 4.16 -0.10", "P -2.16 -0.64 1.66 -0.10", "P 2.22 -0.73 0.19 -0.10", "P -2.52 -0.72 5.63 -0.11", "P 1.40 2.60 1.98 -0.10", "P 1.46 2.58 5.88 -0.10", "P -1.78 2.59 7.68 -0.11", "P -1.78 2.61 3.85 -0.11", "Ga 0.42 3.38 3.95 0.10", "Ga 1.62 -3.03 3.95 0.11", "Ga 0.36 3.45 0.02 0.10", "Ga 1.69 -3.07 0.09 0.11", "Ga -1.91 -3.03 1.90 0.11", "Ga -1.96 -3.07 5.75 0.12", "P -0.68 -3.72 7.69 -0.12", "P -0.70 -3.75 3.85 -0.12", "Ga 4.29 0.11 4.02 0.11", "Ga -2.85 3.37 1.90 0.10", "Ga -2.87 3.38 5.79 0.10", "Ga 4.46 0.09 0.14 0.10"]}}, "run_times": ["r²SCAN relaxations of a clean dipole's atoms and cell, in the DFT code, 4 runs (288 atoms): 900 to 1,310 s each on 16 vCPUs (AMD EPYC).", "r²SCAN band edges of a clean dipole, in the DFT code, 2 runs (288 atoms): 98 to 131 s each on 16 vCPUs (AMD EPYC).", "r²SCAN band edges of a clean dipole, in the DFT code (288 atoms): 48 s on one H200.", "r²SCAN single point of a clean dipole, with a search for lower electronic states, in the DFT code (288 atoms): 68 s on one H100.", "HSE06 single point of a clean dipole, with a search for lower electronic states, in the DFT code (288 atoms): 173 s on one H200.", "dielectric-dependent r²SCAN hybrid single point of a clean dipole, with a search for lower electronic states, in the DFT code (288 atoms): 206 s on one H200.", "r²SCAN relaxations of the stacking fault alone, in the DFT code (12 atoms): 57 s on 8 vCPUs (AMD EPYC).", "a search for other forms of the cores, with the learned potential PET-MAD, 2 runs (288 atoms): 562 to 621 s each on 16 vCPUs (AMD EPYC).", "r²SCAN single point of the perfect supercell, with a search for lower electronic states, in the DFT code (288 atoms): 22 s on one H200.", "HSE06 single point of the perfect supercell, with a search for lower electronic states, in the DFT code (288 atoms): 38 s on one H100.", "dielectric-dependent r²SCAN hybrid single point of the perfect supercell, with a search for lower electronic states, in the DFT code (288 atoms): 58 s on one H200."]}